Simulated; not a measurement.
{"reaction": "Ti(CH3)Cl3 + SiCl3 → Ti(CH3)Cl2 + SiCl4", "what": "Abstraction in the gas: SiCl3 takes Cl from Ti.", "about": "One reaction of two uncharged molecules in the gas. The first is a precursor for atomic layer or chemical vapour deposition, a fragment of one or the product of its earlier exchanges, and the other a co-reactant, etchant, by-product or radical that it may meet. Such reactions run where doses overlap, and are only analogues of those on a surface. The reaction was listed by rule, so the same pair may react faster in another way, and its molecules may never have been made. Each is taken as a monomer, though some, such as BH3 and many of Al's, dimerise. Formulas show which atoms are joined, and no multiple bonds.", "method": {"program": "PySCF 2.15.1, in Gaussian basis sets with density fitting. Elements beyond Kr have scalar-relativistic core potentials, and lighter ones no relativity.", "search": "The learned potential OrbMol-v2 searched each molecule's shapes, conformers and spins. It sought the path from random guesses with the bonds half made, and by drawing the free molecules together, and followed each saddle down on both sides. Isomers of one complex are taken to interconvert freely.", "structures": "The lowest few forms of each molecule and the lowest path's saddles were relaxed in ωB97X-D3(BJ), in def2-TZVP with def2-SVP on C and H. So were that path's intermediates, and the reactants' complex and the deepest one where the potential binds them by over 34 kJ/mol, in one whole spin. That functional also gave the harmonic vibrations (by finite differences), the dipoles, the Mayer bond orders and the Hirshfeld charges, whose free atoms are spherical, spin-restricted Hartree–Fock ones.", "energies": "Single points on those structures in def2-TZVPD, with no counterpoise correction. ωB97M-V is the main method, and each molecule has the spin that is lowest in it. Open shells are unrestricted, and so is a singlet saddle, pair's complex or molecule with a partly filled d shell, where ωB97X-D3(BJ) finds that lower. Those states were tested for stability only in that functional, from which the others start. The d⁰ molecules of Cr, Ru and Os were tested too, unless a doubt says otherwise, but are taken as open shells only where all four functionals prefer that by 8 kJ/mol or more, since exact exchange favours it. Other singlet molecules are restricted and untested. r²SCAN has no exact exchange, and usually puts barriers too low. Spin–orbit coupling is left out, but for the levels of free O, OH and halogen atoms, which are from separate first-order PBE0 runs in our DFT code.", "CCSD(T)": "On restricted Hartree–Fock orbitals with a frozen core, in def2-TZVPP, plus MP2's change on going to def2-QZVPP. It isn't extrapolated to a complete basis. Transition metals' outer s and p shells, and the d shells of Ga to Br and In to I, are correlated in these valence bases with no counterpoise correction, which overbinds their saddles and complexes (by up to 26 kJ/mol, or 39%, in a few tests in MP2).", "thermal_terms": "Ideal gases at 1 bar, of rigid rotors with unscaled harmonic vibrations, each in one conformer. The entropy of modes under about 100 cm⁻¹ is damped by Grimme's formula. All the methods share these terms.", "rates": "Transition-state theory from the free reactants over each saddle, with Eckart's tunnelling. That is in series with their meeting, as hard spheres 5 Å across, and with the products' parting, by detailed balance with such a meeting (or for a single product, with its falling apart at kT/h). They're forward rates, in the limit of high pressure, with any complex in a steady state. An error of 10 kJ/mol changes one eightfold at 300 °C. The shared entropies' error can be tenfold too, and isn't in the spread."}, "known_errors": ["Against measurements on small molecules, ωB97M-V missed three of our five marks. Its reaction enthalpies are off by 7 kJ/mol on average (8%) in 27 cases with no transition metal, which passed, and by 20 (24%) in 14 with one, which missed. Its 16 rates of abstraction are off threefold on average, which passed. Its 12 other rates are off twentyfold, and their changes between like cases by 106%, which missed. The worst are its only two of transition metals: Ti(NMe2)4 with NH3 is ten million times too slow, for no known reason, and Fe(CO)4 with H2, which changes spin, 20,000 times too fast. Its 20 activation energies are off by 7 kJ/mol (42%), which missed. In that order CCSD(T), which lacks that Ti case, is off by 6%, 16%, elevenfold, eightfold and 21%. Four more cases have no calculated rate. Nearly all the rates are of silanes and germanes, and none is of Mo, W, Ru, Rh or Ir, nor of an exchange between centres, a silylation, an addition to an oxo or a transfer of O.", "In 47 random cases with a rate, most of them small, a separate search from other random starts gave one over ten times higher in 1 (2%), by 300,000 times, and over ten times lower in 2.", "DFT refines only the potential's lowest saddle for a stage, unless that fails. "], "molecules": {"Ti(CH3)Cl3": {"spin": "singlet", "reacting_bonds": ["Ti–Cl 2.17 Å, order 1.15"], "dipole_D": 1.74, "symmetry_number": 3}, "SiCl3": {"spin": "doublet", "dipole_D": 0.59, "symmetry_number": 3}, "Ti(CH3)Cl2": {"spin": "doublet", "dipole_D": 1.8, "symmetry_number": 2}, "SiCl4": {"spin": "singlet", "reacting_bonds": ["Si–Cl 2.02 Å, order 1.25"], "charges_e": ["Si +0.34"], "dipole_D": 0.01, "symmetry_number": 12}}, "reaction_enthalpy_at_298_K_kJ_mol": {"ωB97M-V": -75.8, "PW6B95-D3(BJ)": -50.2, "PBE0-D3(BJ)": -44.1, "r²SCAN-D4": -9.6, "CCSD(T)": -45.1, "range": "66.2 kJ/mol, 147% of their mean size", "signs": "agree"}, "of_which_zero_point_kJ_mol": -1.9, "reaction_entropy_at_298_K_J_mol_K": 1.0, "ωB97M-V_reaction_free_energy_at_1_bar_kJ_mol": {"100 °C": -75.6, "200 °C": -75.0, "300 °C": -74.2, "400 °C": -73.4}, "paths": [{"whole_spin": "doublet", "tries": 264, "path": "The lowest found. A lower one may exist.", "stages": [{"saddle_between": "the reactants' complex and the products' complex, by descents in DFT", "imaginary_mode_cm-1": "99i", "enthalpy_over_the_free_reactants_at_298_K_kJ_mol": {"ωB97M-V": 3.1, "PW6B95-D3(BJ)": -3.6, "PBE0-D3(BJ)": -3.3, "r²SCAN-D4": 5.0, "range": "8.6 kJ/mol, of values near zero", "signs": "differ"}, "of_which_zero_point_kJ_mol": 2.8, "entropy_at_298_K_J_mol_K": -181.6, "parting": ["Ti–Cl 2.30 Å, order 0.81"], "forming": ["Si–Cl 2.53 Å, order 0.43"], "other_bonds_between_the_two": ["Ti–Si 2.72 Å, order 0.46"], "charge_on_the_first_reactants_atoms_e": -0.04, "spin_on_them": 0.57, "structure_Å": "Ti 0.00 0.00 0.00; C -0.92 -0.50 -1.75; H -1.27 0.40 -2.28; H -1.76 -1.19 -1.56; H -0.13 -1.01 -2.33; Cl 1.54 1.42 -0.61; Cl -1.99 0.92 0.68; Cl 0.51 -1.92 0.89; Cl -0.43 3.17 2.51; Si -0.20 1.16 2.45; Cl 1.75 0.78 2.94; Cl -1.34 0.22 3.83"}], "lowest_complexes_found": [{"what": "the products' complex", "enthalpy_over_the_free_reactants_at_298_K_kJ_mol": {"ωB97M-V": -98.5, "PW6B95-D3(BJ)": -75.2, "PBE0-D3(BJ)": -67.1, "r²SCAN-D4": -25.1, "range": "73.4 kJ/mol, 110% of their mean size", "signs": "agree"}, "entropy_at_298_K_J_mol_K": -153.7, "parting": ["Ti–Cl 4.49 Å, order 0.00"], "forming": ["Si–Cl 2.00 Å, order 1.33"], "other_bonds_between_the_two": ["Ti–Cl 2.54 Å, order 0.36"], "charge_on_the_first_reactants_atoms_e": -0.36, "spin_on_them": 0.96}, {"what": "the reactants' complex", "enthalpy_over_the_free_reactants_at_298_K_kJ_mol": {"ωB97M-V": -17.0, "PW6B95-D3(BJ)": -25.1, "PBE0-D3(BJ)": -24.4, "r²SCAN-D4": -18.9, "range": "8.1 kJ/mol, 38% of their mean size", "signs": "agree"}, "entropy_at_298_K_J_mol_K": -166.6, "parting": ["Ti–Cl 2.18 Å, order 1.14"], "forming": ["Si–Cl 3.46 Å, order 0.00"], "other_bonds_between_the_two": ["Ti–Si 3.17 Å, order 0.18"], "charge_on_the_first_reactants_atoms_e": -0.03, "spin_on_them": 0.23}]}], "rates": {"°C": [100, 200, 300, 400], "log10_rate_constant_cm3_per_molecule_and_s": {"ωB97M-V": [-16.5, -16.3, -16.2, -16.1], "PW6B95-D3(BJ)": [-15.5, -15.6, -15.6, -15.6], "PBE0-D3(BJ)": [-15.6, -15.6, -15.6, -15.6], "r²SCAN-D4": [-16.7, -16.5, -16.4, -16.2], "range": [1.2, 0.9, 0.8, 0.6]}, "ωB97M-V_log10_chance_per_collision": [-6.9, -6.8, -6.7, -6.6], "ωB97M-V_limited_at_300_°C_by": "a saddle", "ωB97M-V_tunnelling_factor_at_the_highest_saddle": [1.0, 1.0, 1.0, 1.0]}, "run_times": ["search over shapes, conformers and spins, with the learned potential OrbMol-v2, 4 runs (4 to 8 atoms): 10 to 20 s each on 4 vCPUs (AMD EPYC, Intel Xeon).", "ωB97X-D3(BJ) relaxations and vibrations, and single points in four functionals, in PySCF, 2 runs (5 to 8 atoms): 105 to 237 s each on 8 vCPUs (AMD EPYC).", "ωB97X-D3(BJ) relaxations and vibrations, and single points in four functionals, in PySCF (4 atoms): 217 s on 4 vCPUs (AMD EPYC).", "ωB97X-D3(BJ) relaxations and vibrations, and single points in four functionals, in PySCF (7 atoms): 207 s on 16 vCPUs (Intel Xeon).", "search for a reaction's path, with the learned potential OrbMol-v2, 2 runs (12 atoms): 153 to 581 s each on 16 vCPUs (AMD EPYC, Intel Xeon).", "ωB97X-D3(BJ) saddle search and vibrations, and single points in four functionals, in PySCF (12 atoms): 5,413 s on 16 vCPUs (AMD EPYC).", "ωB97X-D3(BJ) relaxation of a complex, its vibrations, and single points in four functionals, in PySCF, 2 runs (12 atoms): 2,117 to 3,214 s each on 16 vCPUs (AMD EPYC).", "CCSD(T) in a triple-zeta basis, and MP2 in that and a quadruple-zeta one, in PySCF, 4 runs (4 to 8 atoms): 164 to 1,877 s each on 8 vCPUs (AMD EPYC)."]}